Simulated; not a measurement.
{"reaction": "SiCl3(CH2CH2CH3) + Si(NH2)4 → SiCl2(NH2)(CH2CH2CH3) + SiCl(NH2)3", "site": "Si(NH2)4 stands for an amino group. The surface is silicon nitride.", "what": "Exchange. It breaks Si–Cl and Si–N, and makes Si–N and Si–Cl.", "about": "In area-selective deposition, unwanted growth often starts at a few sites or flaws of the surface that should stay bare. This is one first reaction at such a site, of a precursor, a fragment of one, an inhibitor, a co-reactant or a by-product. The second reactant is a small molecule that stands for one site of a surface, and its other groups only cap the bonds that would go on into the solid. It's free in the gas, so it lacks the solid's stiffness, crowding and neighbouring sites, and a cap that bends round and binds can set a value or a trend. Each molecule is taken as a monomer, though some dimerise, as many of Al's do. The entropies and rates are those of two free molecules, so they don't give a chance of sticking to a surface. The reaction was listed by rule, so the same pair may react faster in another way, and its molecules may never have been made. A complex may be held by a cap, and needn't be the lowest. Formulas show which atoms were joined at the start, and no multiple bonds.", "method": {"program": "PySCF 2.15.1, in Gaussian basis sets with density fitting. Elements beyond Kr have scalar-relativistic core potentials, and lighter ones no relativity.", "search": "The learned potential OrbMol-v2 searched each molecule's shapes, conformers and spins. It sought the path from random guesses with the bonds half made, and by drawing the free molecules together, and followed each saddle down on both sides. Isomers of one complex are taken to interconvert freely.", "structures": "The lowest few forms of each molecule and the lowest path's saddles were relaxed in ωB97X-D3(BJ), in def2-TZVP with def2-SVP on C and H. So were that path's intermediates, and the reactants' complex and the deepest one where the potential binds them by over 34 kJ/mol, in one whole spin. That functional also gave the harmonic vibrations (by finite differences), the dipoles, the Mayer bond orders and the Hirshfeld charges, whose free atoms are spherical, spin-restricted Hartree–Fock ones.", "energies": "Single points on those structures in def2-TZVPD, with no counterpoise correction. ωB97M-V is the main method, and each molecule has the spin that is lowest in it. Open shells are unrestricted, and so is a singlet saddle, pair's complex or molecule with a partly filled d shell, where ωB97X-D3(BJ) finds that lower. Those states were tested for stability only in that functional, from which the others start. The d⁰ molecules of Cr, Ru and Os were tested too, unless a doubt says otherwise, but are taken as open shells only where all four functionals prefer that by 8 kJ/mol or more, since exact exchange favours it. Other singlet molecules are restricted and untested. r²SCAN has no exact exchange, and usually puts barriers too low. Spin–orbit coupling is left out, but for the levels of free O, OH and halogen atoms, which are from separate first-order PBE0 runs in our DFT code.", "CCSD(T)": "On restricted Hartree–Fock orbitals with a frozen core, in def2-TZVPP, plus MP2's change on going to def2-QZVPP. It isn't extrapolated to a complete basis. Transition metals' outer s and p shells, and the d shells of Ga to Br and In to I, are correlated in these valence bases with no counterpoise correction, which overbinds their saddles and complexes (by up to 26 kJ/mol, or 39%, in a few tests in MP2).", "thermal_terms": "Ideal gases at 1 bar, of rigid rotors with unscaled harmonic vibrations, each in one conformer. The entropy of modes under about 100 cm⁻¹ is damped by Grimme's formula. All the methods share these terms.", "rates": "Transition-state theory from the free reactants over each saddle, with Eckart's tunnelling. That is in series with their meeting, as hard spheres 5 Å across, and with the products' parting, by detailed balance with such a meeting (or for a single product, with its falling apart at kT/h). They're forward rates, in the limit of high pressure, with any complex in a steady state. An error of 10 kJ/mol changes one eightfold at 300 °C. The shared entropies' error can be tenfold too, and isn't in the spread."}, "known_errors": ["Against measurements on small molecules, ωB97M-V missed three of our five marks. Its reaction enthalpies are off by 7 kJ/mol on average (8%) in 27 cases with no transition metal, which passed, and by 20 (24%) in 14 with one, which missed. Its 16 rates of abstraction are off threefold on average, which passed. Its 12 other rates are off twentyfold, and their changes between like cases by 106%, which missed. The worst are its only two of transition metals: Ti(NMe2)4 with NH3 is ten million times too slow, for no known reason, and Fe(CO)4 with H2, which changes spin, 20,000 times too fast. Its 20 activation energies are off by 7 kJ/mol (42%), which missed. In that order CCSD(T), which lacks that Ti case, is off by 6%, 16%, elevenfold, eightfold and 21%. Four more cases have no calculated rate. Nearly all the rates are of silanes and germanes, and none is of Mo, W, Ru, Rh or Ir, nor of an exchange between centres, a silylation, an addition to an oxo or a transfer of O.", "In 47 random cases with a rate, most of them small, a separate search from other random starts gave one over ten times higher in 1 (2%), by 300,000 times, and over ten times lower in 2.", "DFT refines only the potential's lowest saddle for a stage, unless that fails. ", "No site's model was checked against a measurement on a surface. So a small difference between two sites may be chance."], "molecules": {"SiCl3(CH2CH2CH3)": {"spin": "singlet", "reacting_bonds": ["Si–Cl 2.04 Å, order 1.20"], "charges_e": ["Si +0.36"], "dipole_D": 2.25, "symmetry_number": 1}, "Si(NH2)4": {"spin": "singlet", "reacting_bonds": ["Si–N 1.72 Å, order 1.18"], "charges_e": ["Si +0.46"], "dipole_D": 0.01, "symmetry_number": 4}, "SiCl2(NH2)(CH2CH2CH3)": {"spin": "singlet", "reacting_bonds": ["Si–N 1.70 Å, order 1.28"], "charges_e": ["Si +0.40"], "dipole_D": 2.36, "symmetry_number": 1}, "SiCl(NH2)3": {"spin": "singlet", "reacting_bonds": ["Si–Cl 2.07 Å, order 1.10"], "charges_e": ["Si +0.44"], "dipole_D": 2.49, "symmetry_number": 1}}, "paths": [{"whole_spin": "singlet", "tries": 272, "path": "The lowest that one search found. A lower one may exist.", "another_search": "Those tries were in two searches, of which the other gave a path that DFT didn't confirm whole.", "stages": [{"imaginary_mode_cm-1": "106i", "parting": ["Si–Cl 2.81 Å, order 0.31", "Si–N 1.88 Å, order 0.76"], "forming": ["Si–N 1.83 Å, order 0.91", "Si–Cl 2.69 Å, order 0.35"], "charge_on_the_first_reactants_atoms_e": -0.23, "structure_Å": "C 0.00 0.00 0.00; H -0.55 -0.93 -0.23; H 0.41 -0.10 1.02; H 0.85 0.07 -0.70; C -0.92 1.22 -0.10; H -0.34 2.14 0.10; H -1.28 1.31 -1.14; C -2.11 1.15 0.87; H -1.75 1.08 1.91; H -2.71 0.24 0.69; Si -3.25 2.63 0.77; Cl -2.05 4.14 1.43; Cl -4.77 4.82 -0.13; Cl -4.80 2.24 2.03; N -5.07 4.00 -2.99; H -5.74 4.59 -2.52; H -5.12 4.08 -3.99; Si -3.56 3.71 -2.26; N -2.78 2.72 -3.45; H -1.78 2.72 -3.59; H -3.27 2.31 -4.22; N -3.85 2.40 -0.94; H -3.52 1.51 -1.32; H -4.87 2.38 -0.87; N -2.30 4.75 -1.80; H -1.55 4.95 -2.45; H -2.43 5.45 -1.10"}], "lowest_complexes_found": [{"what": "the products' complex", "parting": ["Si–Cl 4.79 Å, order 0.00", "Si–N 3.75 Å, order 0.00"], "forming": ["Si–N 1.70 Å, order 1.24", "Si–Cl 2.07 Å, order 1.08"], "charge_on_the_first_reactants_atoms_e": -0.11}, {"what": "an intermediate that of the reacting bonds has only the old Si–N and the new Si–N, off the path that was found", "parting": ["Si–Cl 3.89 Å, order 0.00", "Si–N 1.84 Å, order 0.81"], "forming": ["Si–N 1.78 Å, order 1.00", "Si–Cl 3.38 Å, order 0.10"], "other_bonds_between_the_two": ["Cl–H 1.78 Å, order 0.43"], "charge_on_the_first_reactants_atoms_e": -0.25}]}], "doubts": ["Some of these results are doubtful; see the notes after them."], "notes_on_the_results": {"doubts": ["On the potential the singlet saddle's descent towards the reactants stops in a strained form, about 30 kJ/mol over them. The way between the two wasn't sought, so the barrier may be higher.", "The other search's path has no rate, and may lie lower, so the real rate may be far higher than the one given."]}, "run_times": ["search over shapes, conformers and spins, with the learned potential OrbMol-v2, 4 runs (11 to 16 atoms): 35 to 64 s each on 4 vCPUs (AMD EPYC).", "ωB97X-D3(BJ) relaxations and vibrations, and single points in four functionals, in PySCF, 4 runs (11 to 16 atoms): 249 to 616 s each on 8 vCPUs (AMD EPYC).", "search for a reaction's path, with the learned potential OrbMol-v2, 2 runs (27 atoms): 1,454 to 1,575 s each on 16 vCPUs (AMD EPYC).", "ωB97X-D3(BJ) saddle search and vibrations, and single points in four functionals, in PySCF, 4 runs (27 atoms): 2,988 to 10,388 s each on 16 vCPUs (AMD EPYC).", "ωB97X-D3(BJ) relaxation of a complex, its vibrations, and single points in four functionals, in PySCF, 4 runs (27 atoms): 2,686 to 4,112 s each on 16 vCPUs (AMD EPYC).", "CCSD(T) in a triple-zeta basis, and MP2 in that and a quadruple-zeta one, in PySCF, 2 runs (14 to 16 atoms): 1,480 to 1,834 s each on 16 vCPUs (Intel Xeon).", "CCSD(T) in a triple-zeta basis, and MP2 in that and a quadruple-zeta one, in PySCF, 2 runs (11 to 13 atoms): 298 to 657 s each on 8 vCPUs (AMD EPYC)."]}